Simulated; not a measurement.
{"material": "P4₂/mnm MgSb₂O₆(100) on Fm-3m PbSe(100)", "family": "junctions of semiconductors and insulators", "design": {"substrate": "PbSe", "film": "MgSb2O6", "fit": 1}, "method": "One abrupt interface between two stoichiometric slabs in vacuum, at 0 K, with the film strained to the substrate. Indices are on the axes of each space group's standard setting. Each crystal was relaxed beforehand in r²SCAN+rVV10 in VASP. The learned potential PET-MAD ranked its faces and endings, and with D3 chose the arrangement, and but for magnetic metals and some other magnets set the film's thinning and inner displacements and each slab's far face, which DFT holds as they are. r²SCAN+rVV10 in our DFT code (PAW, 480 eV, dipole correction) relaxed up to 6 Å on each side of the interface, and the same atoms of each slab alone, for up to three pairs of endings. The values are those of the pair with the highest work of separation less the cost of its two cuts, which is the potential's less what the bare slabs gain in DFT. Band edges are those of the unstrained bulk crystals in HSE06, plus any spin–orbit shift, lined up by the atoms' potentials in each slab's middle, and followed to the interface along any field there. The spin–orbit shifts of PbSe are HSE06's own, on that build. They're how far the whole zone's edges move, against the mean potential, when the coupling is turned on. The spin–orbit shifts of MgSb₂O₆ are from r²SCAN in VASP.", "check_against_measurements": {"summary": "The valence offsets were compared with published measurements on 103 pairs, whatever face was measured, and the conduction offsets on 40, many of them derived from measured gaps. They were 0.91 and 0.93 eV off (root mean square). Half of the valence offsets were within 0.38 eV, but 19 missed by over 1 eV, and the worst by 3.9 eV. Sorted afterwards, those with a face that is said to be made neutral by a partly filled plane, or with a warning of a field, did no better than predicting no change, and those with a gap of over 6 eV were about 1.2 eV off. The work and the dipole are unchecked. About a fifth of the library was added after this comparison: most of its magnets, ordered alloys and semimetals, every crystal of over 24 atoms, and those with Pr, Nd or a noble gas.", "properties": {"valence offset": {"bar": "missed, with a mean error in a change of 0.92 eV, against a bar of 0.35 and 1.76 for predicting no change", "least_change_taken_as_resolved": "0.95 eV"}, "conduction offset": {"bar": "missed, with a mean error in a change of 0.70 eV, against a bar of 0.35 and 1.42 for predicting no change", "least_change_taken_as_resolved": "0.95 eV"}}}, "known_limit": "Our DFT code often warns that a k-mesh, which is shifted off Γ, lacks the crystal's symmetry. For 107 bulk crystals with that warning, the HSE06 gaps were within 0.1 eV of VASP's. Its effect on the slabs is untested.", "warnings": ["Nothing tests how far the two crystals would react in time, or whether this interface could be grown. Other faces, endings or oxygen contents can give very different values."], "caution": "Some of these results are doubtful; see the notes after them.", "substrate": {"formula": "PbSe", "space_group": "Fm-3m", "lattice_lengths_A": [6.145, 6.145, 6.145], "face": "(100)", "cells_in_the_ending": 1, "outer_planes_before_relaxing": "PbSe, PbSe at 3.1 Å", "on_the_relaxed_bare_face": "each element's outermost atom lies at a depth of 0.0 Å for Se and 0.1 Å for Pb", "hse06_gap_eV": 0.15, "r2scan_rvv10_gap_without_spin_orbit_coupling_eV": 0.57, "spin_orbit_coupling_included": true, "bare_ionisation_energy_eV": 4.53, "bare_electron_affinity_eV": 4.37}, "film": {"formula": "MgSb2O6", "space_group": "P4_2/mnm", "lattice_lengths_A": [4.65, 4.65, 9.254], "face": "(100)", "cells_in_the_ending": 1, "outer_planes_before_relaxing": "O₃, MgSb₂ at 0.9 Å, O₃ at 1.8 Å, O₃ at 2.3 Å", "on_the_relaxed_bare_face": "each element's outermost atom lies at a depth of 0.0 Å for O, 0.9 Å for Mg and 1.1 Å for Sb", "note": "The lattice lengths are the unstrained crystal's, and the bare levels the strained film's.", "hse06_gap_eV": 3.27, "r2scan_rvv10_gap_without_spin_orbit_coupling_eV": 2.16, "spin_orbit_coupling_included": true, "bare_ionisation_energy_eV": 9.39, "bare_electron_affinity_eV": 6.11}, "fit": "2 cells of MgSb₂O₆(100) on 5 of PbSe(100), with [010] along [01-3], in 94.4 Å² and 224 atoms; the film is strained by +5.0% and +4.5% in the plane and −4.8% along its normal", "values": {"valence_offset_eV": -3.38, "conduction_offset_eV": -0.27, "work_of_separation_J_per_m2": 0.55, "shortest_distance_across_A": 2.28, "interface_dipole_eV": 1.48, "alignment": "a broken gap (type III), with the lower conduction edge in MgSb₂O₆ and the higher valence edge in PbSe"}, "standard_errors": {"valence_offset_eV": 0.2, "conduction_offset_eV": 0.2, "interface_dipole_eV": 0.2}, "definitions": {"valence_offset_eV": "The film's valence edge less the substrate's.", "conduction_offset_eV": "The film's conduction edge less the substrate's.", "work_of_separation_J_per_m2": "The energy to part the interface into two relaxed slabs, with the film still strained.", "shortest_distance_across_A": "The shortest distance between an atom of the substrate and one of the film.", "interface_dipole_eV": "How far joining raises the film's levels against the substrate's, from where a common vacuum level puts them.", "standard_errors": "Rough allowances for tied endings, a field in a slab, charge in r²SCAN's bands or a semimetal's gap on the k-mesh. They aren't statistical, and leave out the method's own error."}, "search": ["the learned potential PET-MAD, with D3's dispersion, relaxed 32 placings, and has a work of separation of 0.76 J/m² for this one", "PbSe ends, before relaxing and in one cell of its face, in PbSe, PbSe at 3.1 Å", "MgSb₂O₆ ends, before relaxing and in one cell of its face, in O₃, MgSb₂ at 0.9 Å, O₃ at 1.8 Å, O₃ at 2.3 Å"], "other_endings": [], "bonding": "shortest distance across 2.28 Å (O–Pb, the film's atom first); contacts within 1.17 times their covalent radii and 0.7 Å of both atoms' shortest: O–Pb 3.2 per nm² at 2.28–2.46 Å", "structure": {"cell_A": [[4.345, 8.69, 0.0], [-8.69, 4.345, 0.0], [0.0, 0.0, 56.0]], "symbols": "Pb Se Pb Se Pb Se Pb Se Pb Se Pb Se Pb Se Pb Se Pb Se Pb Se Pb Se Pb Se Pb Se Pb Se Pb Se Pb Se Pb Se Pb Se Pb Se Pb Se Pb Se Pb Se Pb Se Pb Se Pb Se Pb Se Pb Se Pb Se Pb Se Pb Se Pb Se Pb Se Pb Se Pb Se Pb Se Pb Se Pb Se Pb Se Pb Se Pb Se O O O Mg Sb Sb O O O O O O Mg Sb Sb O O O O O O Mg Sb Sb O O O O O O Mg Sb Sb O O O O O O Mg Sb Sb O O O O O O Mg Sb Sb O O O O O O Mg Sb Sb O O O O O O Mg Sb Sb O O O O O O Mg Sb Sb O O O O O O Mg Sb Sb O O O O O O Mg Sb Sb O O O O O O Mg Sb Sb O O O O O O Mg Sb Sb O O O O O O Mg Sb Sb O O O O O O Mg Sb Sb O O O O O O Mg Sb Sb O O O", "substrate_atoms": 80, "positions_from_the_learned_potential_A": [[-2.18, 6.52, 7.11], [-4.35, 4.34, 7.09], [-4.35, 4.34, 9.99], [-2.18, 6.51, 10.0], [-2.17, 6.52, 13.2], [-4.35, 4.35, 13.2], [-4.35, 4.35, 16.27], [-2.17, 6.52, 16.27], [-2.17, 6.52, 19.35], [-4.35, 4.35, 19.35], [-4.35, 4.35, 22.42], [-2.17, 6.52, 22.42], [-2.23, 6.5, 25.66], [-4.34, 4.33, 25.41], [-4.14, 4.05, 28.93], [-2.22, 6.5, 28.48], [-2.18, 10.86, 7.11], [-4.35, 8.68, 7.09], [-4.35, 8.69, 9.99], [-2.18, 10.86, 10.0], [-2.17, 10.86, 13.2], [-4.35, 8.69, 13.2], [-4.35, 8.69, 16.27], [-2.17, 10.86, 16.27], [-2.17, 10.86, 19.35], [-4.35, 8.69, 19.35], [-4.35, 8.69, 22.42], [-2.17, 10.86, 22.42], [-2.14, 10.86, 25.69], [-4.34, 8.7, 25.44], [-4.36, 8.89, 28.79], [-2.03, 10.76, 28.59], [-6.52, 6.52, 7.11], [-4.35, 13.03, 7.09], [4.34, 8.69, 9.99], [-6.52, 6.51, 10.0], [-6.52, 6.52, 13.2], [0.0, 0.0, 13.2], [0.0, 0.0, 16.27], [-6.52, 6.52, 16.27], [-6.52, 6.52, 19.35], [0.0, 0.0, 19.35], [0.0, 0.0, 22.42], [-6.52, 6.52, 22.42], [-6.49, 6.49, 25.62], [-8.67, 4.35, 25.4], [-8.23, 4.74, 29.48], [-6.45, 6.69, 28.44], [2.17, 6.52, 7.11], [-0.0, 4.34, 7.09], [-0.0, 4.34, 9.99], [2.17, 6.51, 10.0], [2.17, 6.52, 13.2], [0.0, 4.35, 13.2], [0.0, 4.35, 16.27], [2.17, 6.52, 16.27], [2.17, 6.52, 19.35], [0.0, 4.35, 19.35], [0.0, 4.35, 22.42], [2.17, 6.52, 22.42], [2.25, 6.56, 25.59], [0.0, 4.35, 25.54], [0.11, 4.42, 28.5], [2.24, 6.53, 28.37], [-2.18, 2.17, 7.11], [-0.0, 8.68, 7.09], [-0.0, 8.69, 9.99], [-2.18, 2.17, 10.0], [-2.17, 2.17, 13.2], [0.0, 8.69, 13.2], [0.0, 8.69, 16.27], [-2.17, 2.17, 16.27], [-2.17, 2.17, 19.35], [0.0, 8.69, 19.35], [0.0, 8.69, 22.42], [-2.17, 2.17, 22.42], [-2.16, 2.11, 25.66], [-0.01, 8.67, 25.44], [-0.1, 8.52, 28.7], [-2.08, 2.08, 28.46], [-4.33, 12.21, 48.91], [1.14, 9.48, 48.9], [-1.69, 10.66, 48.79], [2.97, 9.1, 47.98], [0.06, 10.56, 47.81], [-2.82, 12.0, 47.81], [-5.25, 3.54, 47.04], [-2.4, 2.21, 47.0], [-8.01, 5.02, 47.0], [-3.48, 10.76, 46.46], [-0.53, 9.28, 46.46], [2.33, 7.83, 46.52], [-4.61, 4.82, 45.56], [-7.5, 6.3, 45.6], [-1.69, 3.4, 45.6], [-0.64, 1.9, 44.72], [-3.51, 3.25, 44.69], [-6.52, 4.76, 44.69], [-4.59, 11.96, 44.29], [1.09, 9.12, 44.29], [-1.73, 10.58, 44.26], [3.01, 9.19, 43.37], [0.11, 10.64, 43.37], [-2.78, 12.08, 43.37], [-5.29, 3.45, 42.48], [-2.43, 2.08, 42.47], [-8.11, 4.92, 42.47], [-3.52, 10.77, 42.06], [-0.5, 9.26, 42.05], [2.31, 7.8, 42.04], [-4.6, 4.84, 41.15], [-7.5, 6.29, 41.16], [-1.69, 3.39, 41.15], [-0.64, 1.89, 40.27], [-3.5, 3.26, 40.25], [-6.52, 4.77, 40.25], [-4.59, 11.95, 39.84], [1.09, 9.11, 39.84], [-1.73, 10.58, 39.82], [3.01, 9.19, 38.94], [0.11, 10.64, 38.94], [-2.78, 12.08, 38.94], [-5.29, 3.45, 38.06], [-2.43, 2.08, 38.04], [-8.11, 4.92, 38.04], [-3.52, 10.77, 37.63], [-0.5, 9.26, 37.63], [2.31, 7.8, 37.61], [-4.6, 4.84, 36.73], [-7.5, 6.29, 36.73], [-1.69, 3.39, 36.73], [-0.64, 1.92, 35.81], [-3.49, 3.28, 35.79], [-6.51, 4.77, 35.82], [-4.62, 11.92, 35.38], [1.1, 9.12, 35.36], [-1.72, 10.56, 35.38], [3.01, 9.26, 34.49], [0.12, 10.67, 34.48], [-2.79, 12.06, 34.56], [-5.35, 3.44, 33.61], [-2.53, 2.15, 33.41], [-8.1, 4.87, 33.66], [-3.48, 10.87, 33.08], [-0.5, 9.29, 33.17], [2.38, 7.91, 33.07], [-4.76, 4.84, 32.33], [-7.51, 6.21, 32.38], [-1.95, 3.54, 32.0], [-0.32, 1.65, 31.17], [-3.75, 3.67, 31.12], [-6.46, 5.07, 31.23], [-6.5, 7.87, 48.91], [-1.03, 5.13, 48.9], [-3.86, 6.31, 48.79], [0.79, 4.76, 47.98], [-2.11, 6.21, 47.81], [-4.99, 7.65, 47.81], [-3.07, 7.88, 47.04], [-0.23, 6.56, 47.0], [-5.84, 9.36, 47.0], [-5.66, 6.41, 46.46], [-2.7, 4.94, 46.46], [0.15, 3.48, 46.52], [-2.44, 9.17, 45.56], [-5.32, 10.65, 45.6], [0.49, 7.74, 45.6], [1.54, 6.25, 44.72], [-1.34, 7.59, 44.69], [-4.35, 9.1, 44.69], [-6.76, 7.61, 44.29], [-1.08, 4.77, 44.29], [-3.9, 6.24, 44.26], [0.84, 4.85, 43.37], [-2.06, 6.29, 43.37], [-4.95, 7.74, 43.37], [-3.12, 7.8, 42.48], [-0.26, 6.43, 42.47], [-5.93, 9.26, 42.47], [-5.69, 6.43, 42.06], [-2.67, 4.92, 42.05], [0.14, 3.45, 42.04], [-2.42, 9.19, 41.15], [-5.32, 10.64, 41.16], [0.48, 7.74, 41.15], [1.53, 6.23, 40.27], [-1.33, 7.6, 40.25], [-4.34, 9.12, 40.25], [-6.76, 7.6, 39.84], [-1.08, 4.77, 39.84], [-3.9, 6.23, 39.82], [0.84, 4.85, 38.94], [-2.06, 6.29, 38.94], [-4.95, 7.74, 38.94], [-3.12, 7.8, 38.06], [-0.26, 6.43, 38.04], [-5.93, 9.26, 38.04], [-5.69, 6.43, 37.63], [-2.67, 4.92, 37.63], [0.14, 3.45, 37.61], [-2.42, 9.19, 36.73], [-5.32, 10.64, 36.73], [0.48, 7.74, 36.73], [1.53, 6.25, 35.8], [-1.31, 7.6, 35.77], [-4.32, 9.14, 35.8], [-6.73, 7.61, 35.43], [-1.11, 4.75, 35.35], [-3.89, 6.28, 35.43], [0.82, 4.76, 34.51], [-2.1, 6.28, 34.5], [-4.93, 7.74, 34.53], [-3.11, 7.85, 33.58], [-0.31, 6.36, 33.51], [-5.91, 9.27, 33.62], [-5.61, 6.52, 33.14], [-2.82, 5.09, 33.12], [0.41, 3.44, 33.07], [-2.41, 9.2, 32.25], [-5.35, 10.56, 32.32], [0.49, 7.69, 32.37], [1.6, 6.32, 31.36], [-0.78, 8.06, 31.0], [-4.27, 9.5, 31.12]], "relaxed_positions_A": [[-2.18, 6.52, 7.11], [-4.35, 4.34, 7.09], [-4.35, 4.34, 9.99], [-2.18, 6.51, 10.0], [-2.17, 6.52, 13.2], [-4.35, 4.35, 13.2], [-4.35, 4.35, 16.27], [-2.17, 6.52, 16.27], [-2.17, 6.52, 19.35], [-4.35, 4.35, 19.35], [-4.35, 4.35, 22.42], [-2.17, 6.52, 22.42], [-2.23, 6.49, 25.61], [-4.33, 4.31, 25.46], [-4.18, 4.07, 28.89], [-2.2, 6.48, 28.46], [-2.18, 10.86, 7.11], [-4.35, 8.68, 7.09], [-4.35, 8.69, 9.99], [-2.18, 10.86, 10.0], [-2.17, 10.86, 13.2], [-4.35, 8.69, 13.2], [-4.35, 8.69, 16.27], [-2.17, 10.86, 16.27], [-2.17, 10.86, 19.35], [-4.35, 8.69, 19.35], [-4.35, 8.69, 22.42], [-2.17, 10.86, 22.42], [-2.16, 10.88, 25.65], [-4.34, 8.69, 25.47], [-4.36, 8.87, 28.72], [-2.08, 10.76, 28.58], [-6.52, 6.52, 7.11], [-4.35, 13.03, 7.09], [4.34, 8.69, 9.99], [-6.52, 6.51, 10.0], [-6.52, 6.52, 13.2], [0.0, 0.0, 13.2], [0.0, 0.0, 16.27], [-6.52, 6.52, 16.27], [-6.52, 6.52, 19.35], [0.0, 0.0, 19.35], [0.0, 0.0, 22.42], [-6.52, 6.52, 22.42], [-6.49, 6.48, 25.58], [-8.67, 4.34, 25.47], [-8.33, 4.72, 29.42], [-6.48, 6.63, 28.43], [2.17, 6.52, 7.11], [-0.0, 4.34, 7.09], [-0.0, 4.34, 9.99], [2.17, 6.51, 10.0], [2.17, 6.52, 13.2], [0.0, 4.35, 13.2], [0.0, 4.35, 16.27], [2.17, 6.52, 16.27], [2.17, 6.52, 19.35], [0.0, 4.35, 19.35], [0.0, 4.35, 22.42], [2.17, 6.52, 22.42], [2.24, 6.56, 25.57], [0.01, 4.35, 25.56], [0.09, 4.41, 28.52], [2.23, 6.52, 28.37], [-2.18, 2.17, 7.11], [-0.0, 8.68, 7.09], [-0.0, 8.69, 9.99], [-2.18, 2.17, 10.0], [-2.17, 2.17, 13.2], [0.0, 8.69, 13.2], [0.0, 8.69, 16.27], [-2.17, 2.17, 16.27], [-2.17, 2.17, 19.35], [0.0, 8.69, 19.35], [0.0, 8.69, 22.42], [-2.17, 2.17, 22.42], [-2.15, 2.11, 25.61], [-0.0, 8.67, 25.47], [-0.13, 8.55, 28.63], [-2.09, 2.1, 28.42], [-4.32, 12.22, 48.85], [1.15, 9.48, 48.85], [-1.68, 10.66, 48.74], [2.97, 9.11, 47.93], [0.07, 10.56, 47.76], [-2.81, 12.0, 47.76], [-5.24, 3.55, 46.99], [-2.4, 2.22, 46.94], [-8.01, 5.02, 46.94], [-3.48, 10.77, 46.41], [-0.52, 9.29, 46.41], [2.33, 7.83, 46.47], [-4.6, 4.83, 45.51], [-7.49, 6.31, 45.55], [-1.68, 3.41, 45.55], [-0.63, 1.91, 44.67], [-3.5, 3.26, 44.64], [-6.52, 4.77, 44.64], [-4.58, 11.96, 44.24], [1.09, 9.12, 44.23], [-1.72, 10.59, 44.2], [3.01, 9.2, 43.32], [0.11, 10.65, 43.32], [-2.78, 12.09, 43.32], [-5.29, 3.46, 42.43], [-2.42, 2.09, 42.42], [-8.1, 4.92, 42.41], [-3.51, 10.78, 42.01], [-0.5, 9.27, 42.0], [2.32, 7.81, 41.99], [-4.59, 4.85, 41.1], [-7.49, 6.3, 41.11], [-1.69, 3.4, 41.1], [-0.63, 1.9, 40.22], [-3.5, 3.27, 40.2], [-6.51, 4.78, 40.2], [-4.58, 11.96, 39.79], [1.09, 9.12, 39.79], [-1.72, 10.59, 39.77], [3.01, 9.2, 38.89], [0.11, 10.65, 38.89], [-2.78, 12.09, 38.89], [-5.29, 3.46, 38.01], [-2.42, 2.09, 37.99], [-8.1, 4.92, 37.99], [-3.51, 10.78, 37.58], [-0.5, 9.27, 37.57], [2.32, 7.81, 37.56], [-4.59, 4.85, 36.67], [-7.49, 6.3, 36.68], [-1.69, 3.4, 36.67], [-0.64, 1.92, 35.78], [-3.49, 3.27, 35.77], [-6.51, 4.77, 35.8], [-4.61, 11.93, 35.35], [1.1, 9.12, 35.34], [-1.72, 10.57, 35.35], [3.01, 9.27, 34.42], [0.12, 10.67, 34.44], [-2.79, 12.07, 34.5], [-5.33, 3.46, 33.59], [-2.52, 2.17, 33.41], [-8.08, 4.9, 33.64], [-3.49, 10.89, 33.05], [-0.47, 9.31, 33.13], [2.38, 7.93, 33.02], [-4.75, 4.85, 32.29], [-7.5, 6.22, 32.33], [-1.95, 3.54, 31.96], [-0.34, 1.66, 31.17], [-3.74, 3.64, 31.11], [-6.46, 5.06, 31.22], [-6.49, 7.88, 48.85], [-1.03, 5.14, 48.85], [-3.86, 6.32, 48.74], [0.8, 4.76, 47.93], [-2.1, 6.22, 47.76], [-4.99, 7.66, 47.76], [-3.07, 7.89, 46.99], [-0.22, 6.56, 46.94], [-5.84, 9.37, 46.94], [-5.65, 6.42, 46.41], [-2.7, 4.94, 46.41], [0.16, 3.49, 46.47], [-2.43, 9.17, 45.51], [-5.32, 10.66, 45.55], [0.49, 7.75, 45.55], [1.54, 6.26, 44.67], [-1.33, 7.6, 44.64], [-4.35, 9.11, 44.64], [-6.76, 7.62, 44.24], [-1.08, 4.78, 44.23], [-3.89, 6.25, 44.2], [0.84, 4.85, 43.32], [-2.06, 6.3, 43.32], [-4.95, 7.75, 43.32], [-3.12, 7.8, 42.43], [-0.25, 6.44, 42.42], [-5.93, 9.27, 42.41], [-5.68, 6.44, 42.01], [-2.67, 4.93, 42.0], [0.14, 3.46, 41.99], [-2.42, 9.2, 41.1], [-5.32, 10.65, 41.11], [0.48, 7.75, 41.1], [1.54, 6.24, 40.22], [-1.32, 7.61, 40.2], [-4.34, 9.12, 40.2], [-6.76, 7.61, 39.79], [-1.08, 4.78, 39.79], [-3.89, 6.24, 39.77], [0.84, 4.85, 38.89], [-2.06, 6.3, 38.89], [-4.95, 7.75, 38.89], [-3.12, 7.8, 38.01], [-0.25, 6.44, 37.99], [-5.93, 9.27, 37.99], [-5.68, 6.44, 37.58], [-2.67, 4.93, 37.57], [0.14, 3.46, 37.56], [-2.42, 9.2, 36.67], [-5.32, 10.65, 36.68], [0.48, 7.75, 36.67], [1.53, 6.25, 35.77], [-1.31, 7.6, 35.75], [-4.33, 9.13, 35.78], [-6.73, 7.61, 35.4], [-1.11, 4.75, 35.32], [-3.88, 6.3, 35.39], [0.83, 4.77, 34.45], [-2.1, 6.3, 34.45], [-4.92, 7.75, 34.48], [-3.09, 7.87, 33.56], [-0.3, 6.38, 33.5], [-5.89, 9.3, 33.61], [-5.59, 6.54, 33.1], [-2.81, 5.11, 33.08], [0.43, 3.45, 33.02], [-2.41, 9.19, 32.16], [-5.35, 10.57, 32.28], [0.49, 7.68, 32.31], [1.57, 6.29, 31.35], [-0.84, 8.04, 31.0], [-4.29, 9.49, 31.11]], "largest_force_eV_per_A": 0.069}, "notes_on_the_results": {"warnings": ["Spin–orbit coupling may close or invert PbSe's gap, so its edges may be out by a few tenths of an eV.", "In the slab of MgSb₂O₆, the elements' potentials have shifted from the bulk's by amounts that differ by 0.26 eV, and their mean places its edges.", "In r²SCAN's narrower gaps the two crystals' bands overlap, so charge that passes between them may make the offsets too small.", "The comparison with measurements had no search of the whole zone, and took every spin–orbit shift from r²SCAN, so it doesn't test how the edges of PbSe are found here."]}, "run_times": ["structure search with the learned potential PET-MAD and D3 (224 atoms): 533 s on 16 vCPUs (Intel Xeon).", "r²SCAN+rVV10 potentials and edges of a bulk crystal in our DFT code, 2 runs (2 to 18 atoms): 4 to 7 s each on 16 vCPUs (AMD EPYC).", "HSE06 band edges of a bulk crystal in our DFT code, 2 runs (2 to 18 atoms): 6 to 8 s each on 16 vCPUs (AMD EPYC).", "r²SCAN+rVV10 relaxation of a slab in our DFT code, 3 runs (80 to 224 atoms): 51 to 747 s each on 16 vCPUs (AMD EPYC, Intel Xeon).", "r²SCAN+rVV10 single point of a slab in our DFT code, 3 runs (80 to 224 atoms): 36 to 275 s each on 16 vCPUs (Intel Xeon).", "HSE06 band edges of PbSe, at listed points and over the zone, in our DFT code (2 atoms): 9 s on 16 vCPUs (Intel Xeon).", "HSE06 band edges of PbSe over the zone, without and with spin–orbit coupling, each started from r²SCAN, in our DFT code (2 atoms): 41 s on 16 vCPUs (Intel Xeon).", "HSE06 band edges of MgSb₂O₆, at listed points and over the zone, in our DFT code (18 atoms): 12 s on 16 vCPUs (AMD EPYC)."]}